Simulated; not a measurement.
{"formula": "Ge3O4", "space_group": "P4_2/mbc", "property": "band gap", "method": {"name": "HSE06, without phonons or spin–orbit coupling, but for the values that name the coupling", "program": "dft", "known_error": "In our tests on 31 oxides and halides of Zn, Cd, Ga, In, Ge, Sn or Sb, HSE06's gap was nearly always narrower than the measured one, by 0.55 eV on average."}, "caution": "The crystal's structure or ground state is in some doubt; see the notes after the results.", "values": {"band_gap_eV": 3.18, "gap_type": "indirect", "valence_top_at": "M", "conduction_bottom_at": "Γ", "least_direct_gap_eV": 3.21, "least_direct_gap_at": "Γ", "band_gap_with_spin_orbit_eV": 3.18}, "structure": {"cell": {"a": 8.042, "c": 5.641}, "sites": [["Ge", "4d", 0, 0.5, 0.25], ["Ge", "8h", 0.148, 0.1674, 0], ["O", "8g", 0.3317, 0.8317, 0.25], ["O", "8h", 0.1023, 0.6203, 0]], "relaxed_in": "r²SCAN", "starting_structure": "a guess, made by putting other elements into another crystal's structure, and relaxing or resizing it with learned potentials"}, "ground_state": {"method": "r²SCAN", "program": "dft", "energy_above_hull_meV_per_atom": 100, "band_gap_eV": 2.52, "magnetic_order": "none"}, "notes_on_the_results": {"notes": ["Spin–orbit coupling doesn't change the gap in r²SCAN on this structure, and so is taken not to change HSE06's.", "The remaining notes are on the crystal's structure and ground state.", "The crystal's relaxation began in space group Pbam with 28 atoms in the primitive cell, and ended within 0.03 Å of the higher symmetry of space group P4_2/mbc.", "Learned potentials relaxed some other structures of this formula and put them higher, and DFT didn't calculate them, so one may still be lower."]}, "run_times": {"this_property": ["HSE06 single point with band energies (28 atoms, 36 k-points, bands at 2 k-points): 56 s on 16 vCPUs (AMD EPYC).", "r²SCAN+SOC single point with band energies (28 atoms, 24 k-points, with a search for the band edges over many further k-points): 23 s on 16 vCPUs (AMD EPYC).", "Together these used 21 vCPU-minutes.", "Of these, the runs added for a study of the band edges with spin–orbit coupling (methods run: r²SCAN+SOC) used 6.1 vCPU-minutes.", "A calculation may also rest on runs that weren't added for it."]}}